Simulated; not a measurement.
{"reaction": "TiCl3I + HI → TiCl2I2 + HCl", "what": "Protolysis in the gas: the I of HI takes the place of Cl on Ti, and that leaves with its H.", "about": "One reaction of two uncharged molecules in the gas. The first is a precursor for atomic layer or chemical vapour deposition, a fragment of one or the product of its earlier exchanges, and the other a co-reactant, etchant, by-product or radical that it may meet. Such reactions run where doses overlap, and are only analogues of those on a surface. The reaction was listed by rule, so the same pair may react faster in another way, and its molecules may never have been made. Each is taken as a monomer, though some, such as BH3 and many of Al's, dimerise. Formulas show which atoms are joined, and no multiple bonds.", "method": {"program": "PySCF 2.15.1, in Gaussian basis sets with density fitting. Elements beyond Kr have scalar-relativistic core potentials, and lighter ones no relativity.", "search": "The learned potential OrbMol-v2 searched each molecule's shapes, conformers and spins. It sought the path from random guesses with the bonds half made, and by drawing the free molecules together, and followed each saddle down on both sides. Isomers of one complex are taken to interconvert freely.", "structures": "The lowest few forms of each molecule and the lowest path's saddles were relaxed in ωB97X-D3(BJ), in def2-TZVP with def2-SVP on C and H. So were that path's intermediates, and the reactants' complex and the deepest one where the potential binds them by over 34 kJ/mol, in one whole spin. That functional also gave the harmonic vibrations (by finite differences), the dipoles, the Mayer bond orders and the Hirshfeld charges, whose free atoms are spherical, spin-restricted Hartree–Fock ones.", "energies": "Single points on those structures in def2-TZVPD, with no counterpoise correction. ωB97M-V is the main method, and each molecule has the spin that is lowest in it. Open shells are unrestricted, and so is a singlet saddle, pair's complex or molecule with a partly filled d shell, where ωB97X-D3(BJ) finds that lower. Those states were tested for stability only in that functional, from which the others start. The d⁰ molecules of Cr, Ru and Os were tested too, unless a doubt says otherwise, but are taken as open shells only where all four functionals prefer that by 8 kJ/mol or more, since exact exchange favours it. Other singlet molecules are restricted and untested. r²SCAN has no exact exchange, and usually puts barriers too low. Spin–orbit coupling is left out, but for the levels of free O, OH and halogen atoms, which are from separate first-order PBE0 runs in our DFT code.", "CCSD(T)": "On restricted Hartree–Fock orbitals with a frozen core, in def2-TZVPP, plus MP2's change on going to def2-QZVPP. It isn't extrapolated to a complete basis. Transition metals' outer s and p shells, and the d shells of Ga to Br and In to I, are correlated in these valence bases with no counterpoise correction, which overbinds their saddles and complexes (by up to 26 kJ/mol, or 39%, in a few tests in MP2).", "thermal_terms": "Ideal gases at 1 bar, of rigid rotors with unscaled harmonic vibrations, each in one conformer. The entropy of modes under about 100 cm⁻¹ is damped by Grimme's formula. All the methods share these terms.", "rates": "Transition-state theory from the free reactants over each saddle, with Eckart's tunnelling. That is in series with their meeting, as hard spheres 5 Å across, and with the products' parting, by detailed balance with such a meeting (or for a single product, with its falling apart at kT/h). They're forward rates, in the limit of high pressure, with any complex in a steady state. An error of 10 kJ/mol changes one eightfold at 300 °C. The shared entropies' error can be tenfold too, and isn't in the spread."}, "known_errors": ["Against measurements on small molecules, ωB97M-V missed three of our five marks. Its reaction enthalpies are off by 7 kJ/mol on average (8%) in 27 cases with no transition metal, which passed, and by 20 (24%) in 14 with one, which missed. Its 16 rates of abstraction are off threefold on average, which passed. Its 12 other rates are off twentyfold, and their changes between like cases by 106%, which missed. The worst are its only two of transition metals: Ti(NMe2)4 with NH3 is ten million times too slow, for no known reason, and Fe(CO)4 with H2, which changes spin, 20,000 times too fast. Its 20 activation energies are off by 7 kJ/mol (42%), which missed. In that order CCSD(T), which lacks that Ti case, is off by 6%, 16%, elevenfold, eightfold and 21%. Four more cases have no calculated rate. Nearly all the rates are of silanes and germanes, and none is of Mo, W, Ru, Rh or Ir, nor of an exchange between centres, a silylation, an addition to an oxo or a transfer of O.", "In 47 random cases with a rate, most of them small, a separate search from other random starts gave one over ten times higher in 1 (2%), by 300,000 times, and over ten times lower in 2.", "DFT refines only the potential's lowest saddle for a stage, unless that fails. "], "molecules": {"TiCl3I": {"spin": "singlet", "reacting_bonds": ["Ti–Cl 2.16 Å, order 1.21"], "dipole_D": 0.55, "symmetry_number": 3}, "HI": {"spin": "singlet", "reacting_bonds": ["H–I 1.61 Å, order 0.99"], "dipole_D": 0.51, "symmetry_number": 1}, "TiCl2I2": {"spin": "singlet", "reacting_bonds": ["Ti–I 2.49 Å, order 1.31"], "dipole_D": 0.63, "symmetry_number": 2}, "HCl": {"spin": "singlet", "reacting_bonds": ["H–Cl 1.28 Å, order 0.99"], "dipole_D": 1.26, "symmetry_number": 1}}, "reaction_enthalpy_at_298_K_kJ_mol": {"ωB97M-V": 14.6, "PW6B95-D3(BJ)": 7.3, "PBE0-D3(BJ)": 7.4, "r²SCAN-D4": 11.3, "CCSD(T)": 3.2, "range": "11.4 kJ/mol, 130% of their mean size", "signs": "agree"}, "of_which_zero_point_kJ_mol": 2.0, "reaction_entropy_at_298_K_J_mol_K": -1.0, "ωB97M-V_reaction_free_energy_at_1_bar_kJ_mol": {"100 °C": 15.2, "200 °C": 15.7, "300 °C": 16.2, "400 °C": 16.9}, "paths": [{"whole_spin": "singlet", "tries": 192, "path": "The lowest found. A lower one may exist.", "stages": [{"saddle_between": "the reactants' complex and the products' complex, by descents in DFT", "imaginary_mode_cm-1": "584i", "enthalpy_over_the_free_reactants_at_298_K_kJ_mol": {"ωB97M-V": 72.3, "PW6B95-D3(BJ)": 56.5, "PBE0-D3(BJ)": 47.4, "r²SCAN-D4": 49.1, "CCSD(T)": 63.5, "range": "24.9 kJ/mol, 43% of their mean size", "signs": "agree"}, "of_which_zero_point_kJ_mol": -3.3, "entropy_at_298_K_J_mol_K": -141.8, "parting": ["Ti–Cl 2.41 Å, order 0.71", "H–I 1.83 Å, order 0.52"], "forming": ["Ti–I 2.85 Å, order 0.65", "H–Cl 1.58 Å, order 0.40"], "charge_on_the_first_reactants_atoms_e": -0.05, "structure_Å": "Ti 0.00 0.00 0.00; Cl 0.98 1.65 0.97; Cl -1.47 0.70 -1.41; Cl 0.19 -2.23 0.90; I 1.81 -0.69 -1.63; I -2.01 -0.09 2.02; H -0.97 -1.58 1.75"}]}], "rates": {"°C": [100, 200, 300, 400], "log10_rate_constant_cm3_per_molecule_and_s": {"ωB97M-V": [-23.9, -21.6, -20.1, -19.0], "PW6B95-D3(BJ)": [-21.7, -19.9, -18.6, -17.8], "PBE0-D3(BJ)": [-20.4, -18.9, -17.8, -17.0], "r²SCAN-D4": [-20.6, -19.0, -18.0, -17.2], "CCSD(T)": [-22.6, -20.6, -19.3, -18.3], "range": [3.5, 2.7, 2.3, 2.0]}, "ωB97M-V_log10_chance_per_collision": [-14.2, -12.0, -10.5, -9.5], "ωB97M-V_limited_at_300_°C_by": "a saddle", "ωB97M-V_tunnelling_factor_at_the_highest_saddle": [1.3, 1.2, 1.1, 1.1]}, "run_times": ["search over shapes, conformers and spins, with the learned potential OrbMol-v2, 4 runs (2 to 5 atoms): 7 to 20 s each on 4 vCPUs (AMD EPYC, Intel Xeon).", "ωB97X-D3(BJ) relaxations and vibrations, and single points in four functionals, in PySCF, 2 runs (5 atoms): 190 to 281 s each on 8 vCPUs (AMD EPYC).", "ωB97X-D3(BJ) relaxations and vibrations, and single points in four functionals, in PySCF, 2 runs (2 atoms): 8 to 11 s each on 4 vCPUs (AMD EPYC).", "search for a reaction's path, with the learned potential OrbMol-v2, 2 runs (7 atoms): 125 to 191 s each on 16 vCPUs (AMD EPYC).", "ωB97X-D3(BJ) saddle search and vibrations, and single points in four functionals, in PySCF (7 atoms): 1,641 s on 8 vCPUs (AMD EPYC).", "CCSD(T) in a triple-zeta basis, and MP2 in that and a quadruple-zeta one, in PySCF, 2 runs (5 to 7 atoms): 849 to 1,222 s each on 16 vCPUs (AMD EPYC).", "CCSD(T) in a triple-zeta basis, and MP2 in that and a quadruple-zeta one, in PySCF (5 atoms): 821 s on 8 vCPUs (AMD EPYC).", "CCSD(T) in a triple-zeta basis, and MP2 in that and a quadruple-zeta one, in PySCF, 2 runs (2 atoms): 4 to 5 s each on 4 vCPUs (AMD EPYC)."]}